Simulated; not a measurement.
{"material": "Pnma SrY₂O₄(001) on P4₂/mnm MnF₂(100)", "family": "junctions of semiconductors and insulators", "design": {"substrate": "MnF2", "film": "SrY2O4", "fit": 1}, "method": "One abrupt interface between two stoichiometric slabs in vacuum, at 0 K, with the film strained to the substrate. Indices are on the axes of each space group's standard setting. Each crystal was relaxed beforehand in r²SCAN+rVV10 in VASP. The learned potential PET-MAD ranked its faces and endings, and with D3 chose the arrangement, and but for magnetic metals and some other magnets set the film's thinning and inner displacements and each slab's far face, which DFT holds as they are. r²SCAN+rVV10 in our DFT code (PAW, 480 eV, dipole correction) relaxed up to 6 Å on each side of the interface, and the same atoms of each slab alone, for up to three pairs of endings. The values are those of the pair with the highest work of separation less the cost of its two cuts, which is the potential's less what the bare slabs gain in DFT. Band edges are those of the unstrained bulk crystals in HSE06, plus any spin–orbit shift from r²SCAN in VASP, lined up by the atoms' potentials in each slab's middle, and followed to the interface along any field there.", "check_against_measurements": {"summary": "The valence offsets were compared with published measurements on 103 pairs, whatever face was measured, and the conduction offsets on 40, many of them derived from measured gaps. They were 0.91 and 0.93 eV off (root mean square). Half of the valence offsets were within 0.38 eV, but 19 missed by over 1 eV, and the worst by 3.9 eV. Sorted afterwards, those with a face that is said to be made neutral by a partly filled plane, or with a warning of a field, did no better than predicting no change, and those with a gap of over 6 eV were about 1.2 eV off. The work and the dipole are unchecked. About a fifth of the library was added after this comparison: most of its magnets, ordered alloys and semimetals, every crystal of over 24 atoms, and those with Pr, Nd or a noble gas.", "properties": {"valence offset": {"bar": "missed, with a mean error in a change of 0.92 eV, against a bar of 0.35 and 1.76 for predicting no change", "least_change_taken_as_resolved": "0.95 eV"}, "conduction offset": {"bar": "missed, with a mean error in a change of 0.70 eV, against a bar of 0.35 and 1.42 for predicting no change", "least_change_taken_as_resolved": "0.95 eV"}}}, "warnings": ["HSE06 can miss a magnet's gap by over 1 eV. It makes those of iron(III)'s and chromium(III)'s oxides too wide, and those of manganese(II)'s compounds too narrow.", "Only those faces of SrY₂O₄ that have small cells were tried, so it may have one of lower energy.", "Nothing tests how far the two crystals would react in time, or whether this interface could be grown. Other faces, endings or oxygen contents can give very different values."], "substrate": {"formula": "MnF2", "space_group": "P4_2/mnm", "lattice_lengths_A": [4.835, 4.835, 3.29], "face": "(100)", "cells_in_the_ending": 1, "outer_planes_before_relaxing": "F, Mn at 0.9 Å, F at 1.9 Å, F at 2.4 Å", "on_the_relaxed_bare_face": "each element's outermost atom lies at a depth of 0.0 Å for F and 0.9 Å for Mn", "space_group_note": "The group is that without the spins. The cell was relaxed in a magnetic order of lower symmetry.", "hse06_gap_eV": 4.82, "r2scan_rvv10_gap_without_spin_orbit_coupling_eV": 2.88, "spin_orbit_coupling_included": false, "bare_ionisation_energy_eV": 7.56, "bare_electron_affinity_eV": 2.74}, "film": {"formula": "SrY2O4", "space_group": "Pnma", "lattice_lengths_A": [10.03, 3.404, 11.889], "face": "(001)", "cells_in_the_ending": 1, "outer_planes_before_relaxing": "O, O at 0.5 Å, Sr at 0.8 Å, Y₂ at 1.3 Å", "on_the_relaxed_bare_face": "each element's outermost atom lies at a depth of 0.0 Å for O, 0.8 Å for Sr and 0.9 Å for Y", "note": "The lattice lengths are the unstrained crystal's, and the bare levels the strained film's.", "hse06_gap_eV": 5.3, "r2scan_rvv10_gap_without_spin_orbit_coupling_eV": 4.25, "spin_orbit_coupling_included": true, "bare_ionisation_energy_eV": 6.83, "bare_electron_affinity_eV": 1.52}, "fit": "1 cell of SrY₂O₄(001) on 2 of MnF₂(100), with [010] along [001], in 31.8 Å² and 104 atoms; the film is strained by −3.4% and −3.6% in the plane and +2.2% along its normal", "values": {"valence_offset_eV": -0.3, "conduction_offset_eV": 0.19, "work_of_separation_J_per_m2": 1.06, "shortest_distance_across_A": 2.04, "interface_dipole_eV": -1.03, "alignment": "straddling (type I), with the lower conduction edge in MnF₂ and the higher valence edge in MnF₂"}, "standard_errors": {}, "definitions": {"valence_offset_eV": "The film's valence edge less the substrate's.", "conduction_offset_eV": "The film's conduction edge less the substrate's.", "work_of_separation_J_per_m2": "The energy to part the interface into two relaxed slabs, with the film still strained.", "shortest_distance_across_A": "The shortest distance between an atom of the substrate and one of the film.", "interface_dipole_eV": "How far joining raises the film's levels against the substrate's, from where a common vacuum level puts them."}, "search": ["the learned potential PET-MAD, with D3's dispersion, relaxed 32 placings, and has a work of separation of 1.25 J/m² for this one", "MnF₂ ends, before relaxing and in one cell of its face, in F, Mn at 0.9 Å, F at 1.9 Å, F at 2.4 Å", "SrY₂O₄ ends, before relaxing and in one cell of its face, in O, O at 0.5 Å, Sr at 0.8 Å, Y₂ at 1.3 Å", "the potential has no spin, and was given Zn in place of Mn", "in the search, magnetic MnF₂ kept its bulk's structure throughout"], "other_endings": [], "bonding": "shortest distance across 2.04 Å (O–Mn, the film's atom first); contacts within 1.17 times their covalent radii and 0.7 Å of both atoms' shortest: O–Mn 3.1 per nm² at 2.04 Å, Y–F 3.1 per nm² at 2.54 Å, Sr–F 6.3 per nm² at 2.82–2.85 Å", "magnetism": ["bulk MnF₂ is antiferromagnetic, with 4.6 µB on Mn, which came lowest from 7 collinear starts in VASP's r²SCAN before it was relaxed, by 15 meV for each magnetic atom; longer and non-collinear orders weren't tried, and the real crystal's may differ", "in our DFT code's spheres, which differ from VASP's, its magnetic atoms nearest the interface have 4.1 µB on Mn, against 4.1 µB on Mn at the bare face; inside the slab they have 4.2 µB on Mn", "MnF₂'s cells are counted as magnetic ones, and its slab's moments needn't cancel", "with spins started as in the bulk, the joined cell has 0.0 µB, and its parts 0.0"], "moments_of_the_structures_atoms_bohr_magnetons": [-0.07, -4.18, -0.02, 0.02, 4.2, 0.03, -0.03, -4.2, -0.03, 0.03, 4.2, 0.03, -0.03, -4.2, -0.03, 0.03, 4.2, 0.03, -0.03, -4.15, -0.0, 0.01, 4.12, 0.06, -0.07, -4.18, -0.02, 0.02, 4.2, 0.03, -0.03, -4.2, -0.03, 0.03, 4.2, 0.03, -0.03, -4.2, -0.03, 0.03, 4.2, 0.03, -0.03, -4.19, -0.04, 0.04, 4.09, 0.08, 0.0, -0.0, -0.0, -0.0, 0.0, 0.0, 0.0, -0.0, -0.0, 0.0, 0.0, -0.0, 0.0, -0.0, -0.0, 0.0, -0.0, 0.0, 0.0, -0.0, -0.0, 0.0, -0.0, 0.0, 0.0, -0.0, 0.0, -0.0, -0.0, -0.0, -0.0, 0.0, 0.0, -0.0, -0.0, 0.0, 0.0, 0.0, 0.0, 0.0, 0.0, -0.0, 0.0, 0.0, 0.0, 0.0, 0.0, 0.0, 0.0, 0.0, -0.0, 0.0, 0.0, 0.0, 0.0, 0.04], "structure": {"cell_A": [[3.29, 0.0, 0.0], [0.0, 9.671, 0.0], [0.0, 0.0, 57.6]], "symbols": "F Mn F F Mn F F Mn F F Mn F F Mn F F Mn F F Mn F F Mn F F Mn F F Mn F F Mn F F Mn F F Mn F F Mn F F Mn F F Mn F O O Sr Y Y O O O O Y Y Sr O O O O Sr Y Y O O O O Y Y Sr O O O O Sr Y Y O O O O Y Y Sr O O O O Sr Y Y O O O O Y Y Sr O O", "substrate_atoms": 48, "positions_from_the_learned_potential_A": [[0.0, 1.47, 7.14], [1.64, 2.42, 8.09], [0.0, 3.37, 9.04], [1.64, 0.95, 9.56], [0.0, 4.84, 10.51], [1.64, 3.89, 11.46], [0.0, 1.47, 11.98], [1.64, 2.42, 12.93], [0.0, 3.37, 13.88], [1.64, 0.95, 14.4], [0.0, 4.84, 15.35], [1.64, 3.89, 16.29], [0.0, 1.47, 16.82], [1.64, 2.42, 17.76], [0.0, 3.37, 18.71], [1.64, 0.95, 19.23], [0.0, 4.84, 20.18], [1.64, 3.89, 21.13], [0.0, 1.47, 21.65], [1.64, 2.42, 22.6], [0.0, 3.37, 23.55], [1.64, 0.95, 24.07], [0.0, 0.0, 25.02], [1.64, 3.89, 25.96], [0.0, 6.31, 7.14], [1.64, 7.25, 8.09], [0.0, 8.2, 9.04], [1.64, 5.78, 9.56], [0.0, 9.67, 10.51], [1.64, 8.72, 11.46], [0.0, 6.31, 11.98], [1.64, 7.25, 12.93], [0.0, 8.2, 13.88], [1.64, 5.78, 14.4], [0.0, 9.67, 15.35], [1.64, 8.72, 16.29], [0.0, 6.31, 16.82], [1.64, 7.25, 17.76], [0.0, 8.2, 18.71], [1.64, 5.78, 19.23], [0.0, 0.0, 20.18], [1.64, 8.72, 21.13], [0.0, 6.31, 21.65], [1.64, 7.25, 22.6], [0.0, 8.2, 23.55], [1.64, 5.78, 24.07], [0.0, 4.84, 25.02], [1.64, 8.72, 25.96], [3.28, 5.45, 50.46], [1.63, 2.36, 50.04], [3.28, 7.59, 49.65], [3.28, 1.36, 49.13], [1.64, 4.46, 49.54], [1.63, 9.34, 49.05], [1.63, 6.54, 48.07], [3.28, 3.75, 47.86], [3.28, 0.92, 46.97], [3.28, 5.74, 46.66], [1.63, 9.04, 46.66], [1.63, 2.65, 46.13], [3.28, 7.79, 45.78], [1.63, 5.09, 45.35], [1.63, 0.25, 44.56], [3.28, 2.94, 44.09], [1.63, 7.44, 43.78], [1.63, 4.22, 43.24], [3.28, 0.91, 43.26], [3.28, 5.74, 42.86], [3.28, 8.58, 42.1], [1.63, 1.48, 41.73], [1.63, 4.31, 40.98], [1.63, 9.15, 40.57], [3.28, 5.84, 40.59], [3.28, 2.62, 40.06], [1.63, 7.11, 39.74], [3.28, 0.13, 39.27], [3.28, 4.97, 38.48], [1.63, 2.28, 38.02], [3.28, 7.45, 37.7], [3.28, 1.01, 37.17], [1.63, 4.32, 37.18], [1.63, 9.15, 36.78], [1.63, 6.32, 36.02], [3.28, 3.74, 35.66], [3.28, 0.91, 34.9], [3.28, 5.74, 34.49], [1.63, 9.05, 34.51], [1.63, 2.61, 33.98], [3.28, 7.78, 33.67], [1.63, 5.09, 33.2], [1.64, 0.26, 32.39], [3.28, 2.93, 31.97], [1.63, 7.53, 31.62], [1.63, 4.21, 31.13], [3.28, 0.9, 31.02], [3.28, 5.8, 30.91], [3.28, 8.6, 29.81], [1.64, 1.61, 29.57], [1.63, 4.48, 28.88], [1.64, 9.29, 28.09], [3.28, 6.19, 28.76], [3.27, 2.82, 27.96], [1.63, 7.1, 27.85], [3.28, 0.7, 27.06]], "relaxed_positions_A": [[0.0, 1.47, 7.14], [1.64, 2.42, 8.09], [0.0, 3.37, 9.04], [1.64, 0.95, 9.56], [0.0, 4.84, 10.51], [1.64, 3.89, 11.46], [0.0, 1.47, 11.98], [1.64, 2.42, 12.93], [0.0, 3.37, 13.88], [1.64, 0.95, 14.4], [0.0, 4.84, 15.35], [1.64, 3.89, 16.29], [0.0, 1.47, 16.82], [1.64, 2.42, 17.76], [0.0, 3.37, 18.71], [1.64, 0.95, 19.23], [0.0, 4.84, 20.18], [1.64, 3.84, 21.09], [0.0, 1.43, 21.7], [1.65, 2.4, 22.59], [0.0, 3.49, 23.48], [1.64, 1.2, 24.24], [-0.0, -0.0, 25.06], [1.65, 3.94, 25.99], [0.0, 6.31, 7.14], [1.64, 7.25, 8.09], [0.0, 8.2, 9.04], [1.64, 5.78, 9.56], [0.0, 9.67, 10.51], [1.64, 8.72, 11.46], [0.0, 6.31, 11.98], [1.64, 7.25, 12.93], [0.0, 8.2, 13.88], [1.64, 5.78, 14.4], [0.0, 9.67, 15.35], [1.64, 8.72, 16.29], [0.0, 6.31, 16.82], [1.64, 7.25, 17.76], [0.0, 8.2, 18.71], [1.64, 5.78, 19.23], [0.0, 0.0, 20.18], [1.64, 8.65, 21.02], [0.0, 6.22, 21.78], [1.64, 7.33, 22.62], [-0.0, 8.42, 23.31], [1.65, 5.88, 24.21], [0.01, 4.86, 24.94], [1.64, 8.51, 25.56], [3.28, 5.33, 50.39], [1.63, 2.24, 49.97], [3.28, 7.47, 49.58], [3.28, 1.23, 49.06], [1.64, 4.34, 49.47], [1.63, 9.21, 48.98], [1.64, 6.41, 48.0], [3.28, 3.62, 47.79], [3.28, 0.8, 46.9], [3.28, 5.62, 46.6], [1.63, 8.92, 46.59], [1.63, 2.53, 46.07], [3.28, 7.66, 45.71], [1.63, 4.97, 45.29], [1.63, 0.13, 44.49], [3.28, 2.82, 44.03], [1.63, 7.32, 43.71], [1.63, 4.09, 43.18], [3.28, 0.78, 43.19], [3.28, 5.62, 42.79], [3.28, 8.45, 42.03], [1.63, 1.36, 41.67], [1.63, 4.19, 40.91], [1.63, 9.03, 40.51], [3.28, 5.72, 40.52], [3.28, 2.49, 39.99], [1.63, 6.99, 39.67], [3.28, 0.01, 39.21], [3.28, 4.85, 38.42], [1.63, 2.16, 37.95], [3.28, 7.33, 37.63], [3.28, 0.88, 37.1], [1.63, 4.19, 37.12], [1.64, 9.03, 36.71], [1.64, 6.19, 35.96], [3.28, 3.62, 35.59], [3.28, 0.79, 34.83], [3.28, 5.62, 34.43], [1.63, 8.93, 34.45], [1.64, 2.48, 33.91], [3.28, 7.66, 33.6], [1.63, 4.97, 33.13], [1.63, 0.12, 32.28], [3.28, 2.79, 31.85], [1.63, 7.38, 31.57], [1.63, 4.09, 31.06], [3.28, 0.76, 30.92], [3.28, 5.67, 30.8], [3.28, 8.43, 29.69], [1.64, 1.41, 29.45], [1.63, 4.33, 28.82], [1.64, 9.08, 28.03], [3.28, 6.02, 28.65], [3.28, 2.67, 27.91], [1.63, 6.94, 27.69], [3.28, 0.49, 27.04]], "largest_force_eV_per_A": 0.051}, "notes_on_the_results": {"warnings": ["In the slab of SrY₂O₄, the elements' potentials have shifted from the bulk's by amounts that differ by 0.40 eV, and their mean places its edges."]}, "run_times": ["structure search with the learned potential PET-MAD and D3 (104 atoms): 155 s on 16 vCPUs (Intel Xeon).", "r²SCAN+rVV10 potentials and edges of a bulk crystal in our DFT code, 2 runs (6 to 28 atoms): 6 to 9 s each on 16 vCPUs (AMD EPYC).", "HSE06 band edges of a bulk crystal in our DFT code (6 atoms): 20 s on 16 vCPUs (Intel Xeon).", "HSE06 band edges of a bulk crystal in our DFT code (28 atoms): 7 s on 60 vCPUs (AMD EPYC).", "r²SCAN+rVV10 relaxation of a slab in our DFT code, 3 runs (48 to 104 atoms): 48 to 1,310 s each on 16 vCPUs (AMD EPYC, Intel Xeon).", "r²SCAN+rVV10 single point of a slab in our DFT code, 3 runs (48 to 104 atoms): 39 to 511 s each on 16 vCPUs (Intel Xeon)."]}